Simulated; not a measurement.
{"property": "ideal shear strength", "host": "NiAl", "host_structure": "B2", "load": "shear on (0 0 1) along [1 0 0]", "series": ["Ideal strengths of B2 NiAl", "The ideal strength of B2 crystals in shear on (0 0 1) along [1 0 0]"], "definition": "The crystal's (0 0 1) planes, whose normal is z, are sheared evenly towards [1 0 0], which is x, with its atoms and the other five stresses relaxed. The ideal strength is the first peak of the true stress against the engineering strain, along a path that keeps the cell's periodicity and the symmetry that the load leaves. It is an upper bound for a crystal with no defects, and real ones usually fail far below it.", "method": "r²SCAN, PBEsol and RPBE each relaxed the crystal and followed its own path, in VASP 6.6.1 (a patched build), in a cell of 2 atoms with 6,750 k-points and Methfessel–Paxton smearing of 0.2 eV. All values are from plane waves to 600 eV and the PAW datasets Ni_sv_GW and Al. Stresses were corrected for the basis's Pulay stress. An optimiser of ours relaxed whatever the load's symmetry leaves free, until what was left should change the stress by about 1% or 0.02 GPa, though a point, even the peak, can be some 6% high where the crystal is about to give way. The highest point was then nudged, within that symmetry, and relaxed again more tightly. A fall of under 2% or 0.12 GPa isn't counted as a peak. The peak is the highest calculated point, so its strain can be off by half a step, and its stress can be about 2% low. The runs had no spin, and at the highest stress a start from parallel moments found no lower state. r²SCAN's path was tested near its highest stress, and further back if it was unstable there. The test took the phonons by finite displacements (Phonopy), at the 16 wavevectors of a supercell of 32 atoms with 160 k-points, and long waves in every direction from the elastic constants under that stress. It misses instabilities at other wavevectors, and any that has healed by that strain. Wavevectors are in the conventional cell's reciprocal vectors. There is no spin–orbit coupling, zero-point motion or temperature.", "known_errors": "On the cases calculated so far, the main method missed its check against published measurements, most of them taken from abstracts or at second hand: a crystal's lowest limit in shear differed from the stress at an indenter's first pop-in by 38% (1.9 GPa) at the median of 22 crystals, and was the higher in 12, and the order was right in 83% of the pairs whose measurements differ by over 30%. In a sample of cases, a finer k-mesh with less smearing moved most peaks by under 1%, but several metals' by up to 7%. Where a curve pauses, the mesh can also decide whether that pause counts as the first peak, and so change the value severalfold. Single points in a second code, our DFT code, on the same structures gave most peak stresses within 2%, and all over 1 GPa within 6%. A metal's first slope is less certain than its peak. ", "peak_stress_GPa": {"r2SCAN": 21.6, "PBEsol": 20.2, "RPBE": 17.2}, "agreement": "The methods span 4.4 GPa, or 22% of their mean size.", "strain_at_the_peak_percent": {"r2SCAN": 22.3, "PBEsol": 22.6, "RPBE": 22.3}, "how_the_path_ends": {"r2SCAN, PBEsol and RPBE": "The stress passes through a smooth peak."}, "earlier_instability": "In r²SCAN the path becomes unstable at about 18.1% strain and 20.1 GPa, which is 93% of its highest stress, by a soft phonon at q = (0, 0.5, 0.5). Beyond that the crystal would leave this path. It may fail there, or turn into a less symmetric form that carries more, which wasn't followed.", "peak_stress_over_modulus_under_this_load_r2SCAN": 0.163, "unstrained_crystal": {"space_group": "Pm-3m (221)", "conventional_cell_to_which_the_indices_refer": {"r2SCAN": {"a_ang": 2.86}, "PBEsol": {"a_ang": 2.864}, "RPBE": {"a_ang": 2.916}}, "modulus_under_this_load_from_the_elastic_constants_r2SCAN_GPa": 133, "the_same_from_a_parabola_through_the_path's_first_three_points_r2SCAN_GPa": 133, "structure_r2SCAN": {"cell_ang": [[2.86, 0.0, 0.0], [0.0, 2.86, 0.0], [0.0, 0.0, 2.86]], "atoms_ang": ["Ni 0.000 0.000 0.000", "Al 1.430 1.430 1.430"]}}, "path_r2SCAN": {"columns": ["strain_percent", "stress_GPa", "energy_meV_per_atom", "volume_change_percent", "strain_along_z_percent", "the_Ni–Ni_bond_that_stretches_most_ang"], "rows": ["0.0 | 0.0 | 0.0 | 0.0 | 0.0 | 2.86", "1.4 | 1.86 | 0.9 | 0.0 | 0.0 | 2.861", "3.5 | 4.64 | 5.9 | 0.1 | 0.1 | 2.866", "7.0 | 9.21 | 23.8 | 0.4 | 0.6 | 2.884", "10.5 | 13.4 | 53.3 | 0.9 | 1.3 | 2.914", "14.0 | 16.9 | 93.1 | 1.6 | 2.5 | 2.958", "17.5 | 19.8 | 141.5 | 2.4 | 4.2 | 3.023", "19.2 | 20.9 | 168.5 | 3.1 | 6.2 | 3.087", "21.0 | 21.5 | 197.2 | 3.7 | 9.9 | 3.2", "22.3 | 21.6 | 218.5 | 4.1 | 12.6 | 3.284", "24.5 | 21.2 | 254.1 | 4.9 | 17.0 | 3.42", "28.0 | 20.6 | 304.8 | 5.9 | 21.9 | 3.577"]}, "tests_of_stability_r2SCAN": {"columns": ["strain_percent", "lowest_phonon", "stiffness_of_the_softest_long_wave_GPa"], "rows": ["14.0 | 2.10 THz at q = (0.25, 0.25, -0.25) | 15.3", "17.5 | 1.06 THz at q = (0, 0.5, 0.5) | 6.6", "19.2 | 1.51i THz at q = (0, 0.5, 0.5) | 4.6"]}, "path_PBEsol_strain_percent_and_stress_GPa": "0.0 0.0; 1.4 1.74; 3.5 4.35; 7.0 8.63; 10.5 12.5; 14.0 15.8; 17.5 18.4; 19.2 19.5; 21.0 20.2; 22.6 20.2; 24.5 20.1; 28.0 19.6", "path_RPBE_strain_percent_and_stress_GPa": "0.0 0.0; 1.4 1.53; 3.5 3.83; 7.0 7.57; 10.5 11.0; 14.0 13.8; 17.5 16.1; 19.2 16.9; 21.0 17.2; 22.3 17.2; 24.5 17.0; 28.0 16.6", "at_the_highest_stress_r2SCAN": {"space_group": "P2/m (10)", "stresses_xx_yy_zz_yz_xz_xy_GPa_tension_positive": [0.0, -0.01, -0.01, 0.0, 21.6, 0.0], "bonds_in_the_cell_with_their_lengths_unstrained_and_here_ang": ["1 Ni–Ni: 2.86 to 3.28", "1 Al–Al: 2.86 to 3.28", "4 Ni–Al: 2.48 to 2.71", "1 Ni–Ni: 2.86 to 2.79", "1 Al–Al: 2.86 to 2.79", "4 Ni–Al: 2.48 to 2.37", "1 Ni–Ni: 2.86 to 2.71", "1 Al–Al: 2.86 to 2.71"], "structure": {"cell_ang": [[2.709, 0.0, 0.0], [0.0, 2.792, 0.0], [0.638, 0.0, 3.222]], "atoms_ang": ["Ni 0.000 0.000 0.000", "Al 1.673 1.396 1.611"]}}, "run_times": ["r²SCAN relaxation of the crystal, in VASP (2 atoms): 230 s on 16 vCPUs (AMD EPYC).", "r²SCAN relaxations along the path, in VASP, 3 runs (2 atoms): 1,281 to 1,492 s each on 16 vCPUs (AMD EPYC).", "r²SCAN single point at the peak, and a trial of moments, in VASP (2 atoms): 765 s on 16 vCPUs (AMD EPYC).", "r²SCAN phonons and stiffness of the unstrained crystal, in VASP (32 atoms): 2,996 s on 32 vCPUs (AMD EPYC).", "r²SCAN phonons and stiffness of the strained crystal, in VASP, 3 runs (32 atoms): 8,876 to 10,995 s each on 32 vCPUs (AMD EPYC).", "PBEsol relaxation of the crystal, in VASP (2 atoms): 21 s on 16 vCPUs (AMD EPYC).", "PBEsol relaxations along the path, in VASP, 2 runs (2 atoms): 400 to 1,325 s each on 16 vCPUs (AMD EPYC).", "RPBE relaxation of the crystal, in VASP (2 atoms): 35 s on 16 vCPUs (AMD EPYC).", "RPBE relaxations along the path, in VASP, 3 runs (2 atoms): 71 to 1,269 s each on 16 vCPUs (AMD EPYC)."]}